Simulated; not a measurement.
{"series": "Pairs of Si on a site of Al with a defect on a site of Al in θ-Al2O3, at the charge -2", "what_changes": "the partner", "about": "These values are gathered from the members' own records, and the series may have further members that aren't given here. A pair of members is compared in the methods that have both. The methods disagree on it if two put it in opposite orders, each by more than any stated margin, and it's otherwise too close to tell if one is within that margin. Signs are counted likewise. A percentage is null where the mean size is within the margin. Agreement between methods doesn't show that they're right.", "quantities": [{"quantity": "the relaxation volume with the Fermi level tied to the valence band's edge, in Å³", "methods_and_checks": ["Plane-wave PAW DFT, from supercells' stresses, with each method on its own lattice. Against measurements, and as a share of their mean size, HSE06 missed the volumes of 12 dopants in Si, Ge, GaAs and diamond by 20% on average, the pressure shifts of 16 levels in Si, Ge, GaAs and InP by 19%, and the traceless dipoles of 6 defects in Si and diamond by 26%, with every clear sign right. Most of those levels' shifts are largely the band's own. No other host was checked, and so no oxide or nitride."], "members": [{"member": "Hf on a site of Al", "HSE06": 15.6, "DD-r²SCAN": 15.0, "r²SCAN": 15.6}, {"member": "Mg on a site of Al", "note": "In the search this pair lay above its separated parts at every Fermi level, so it isn't bound, and would last only while they can't move.", "HSE06": 10.1, "DD-r²SCAN": 9.3, "r²SCAN": 10.1, "HSEsol": 9.5}, {"member": "Si on a site of Al", "HSE06": 15.6, "DD-r²SCAN": 15.1, "r²SCAN": 15.7}, {"member": "a vacancy of Al", "HSE06": -2.5, "DD-r²SCAN": -2.9, "r²SCAN": -2.7}], "agreement": {"margin": 0.7, "all methods": {"on_each_member's_sign": {"agree": 4, "disagree": 0}, "on_each_pair's_order": {"agree": 5, "disagree": 0, "too_close_to_tell": 1}}, "DD-r²SCAN against HSE06": {"on_each_member's_sign": {"agree": 4, "disagree": 0}, "on_each_pair's_order": {"agree": 5, "disagree": 0, "too_close_to_tell": 1}, "mean_difference": -0.575, "mean_absolute_difference_as_percent_of_the_mean_size": 5.3, "mean_absolute_difference_in_changes_between_members_as_percent_of_their_mean_size": 2.2}, "r²SCAN against HSE06": {"on_each_member's_sign": {"agree": 4, "disagree": 0}, "on_each_pair's_order": {"agree": 5, "disagree": 0, "too_close_to_tell": 1}, "mean_difference": -0.025, "mean_absolute_difference_as_percent_of_the_mean_size": 0.7, "mean_absolute_difference_in_changes_between_members_as_percent_of_their_mean_size": 1.5}}}]}